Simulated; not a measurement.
{"material": "I4/mmm Pt₂Si(100) on P-42m AgIn₅Se₈(001)", "family": "metals on semiconductors and insulators", "design": {"substrate": "AgIn5Se8", "film": "Pt2Si", "fit": 1}, "method": "One abrupt interface between two stoichiometric slabs in vacuum, at 0 K, with the film strained to the substrate. Indices are on the axes of each space group's standard setting. Each crystal was relaxed beforehand in r²SCAN+rVV10 in VASP. The learned potential PET-MAD ranked its faces and endings, and with D3 chose the arrangement, and but for magnetic metals and some other magnets set the film's thinning and inner displacements and each slab's far face, which DFT holds as they are. r²SCAN+rVV10 in our DFT code (PAW, 480 eV, dipole correction) relaxed up to 6 Å on each side of the interface, and the same atoms of each slab alone, for up to three pairs of endings. The values are those of the pair with the highest work of separation less the cost of its two cuts, which is the potential's less what the bare slabs gain in DFT. Band edges are those of the unstrained bulk crystals in HSE06, plus any spin–orbit shift from r²SCAN in VASP, lined up by the atoms' potentials in each slab's middle, and followed to the interface along any field there.", "check_against_measurements": {"summary": "The barriers were compared with published measurements on 249 pairs, whatever face was measured and with a pair's two barriers related by its measured gap, and were 0.45 eV off for electrons and 0.53 for holes (root mean square), with the largest misses on wide gaps. Their differences between two substrates under one metal beat predicting none, though for electrons only narrowly without the gaps of over 5 eV, but those between two metals on one substrate didn't: they were 0.44 eV off against 0.38, though 70% of those measured at 0.2 eV or more had the right sign. The works were compared with those of 62 pairs, mostly from liquid drops on ceramics or glass and then raised by 28% (the median by which the solid metals' calculated surface energies exceed their liquids' measured surface tensions), and were 0.76 J/m² too high on average, most of all on nitrides, SiC and diamond, and their differences were worse than predicting none (1.04 against 0.54 J/m²). The dipole is unchecked. Where two metals' barriers were calculated to differ by 0.65 eV or more, the measured difference was typically a third of that, so a ranking of metals is the calculation's, and may not hold in real contacts. The 25 electron barriers that were calculated at 0.6 eV or less, with 1.5 eV or more for holes, were 0.5 eV too low on average. About a fifth of the library was added after this comparison: most of its magnets, ordered alloys and semimetals, every crystal of over 24 atoms, and those with Pr, Nd or a noble gas. Eleven electron barriers with those metals, seven of them Cr's, were then 0.77 eV off, or 0.43 without Cr on BN, which was 2.2 eV too low. Three more were stopped unfinished.", "properties": {"electron barrier": {"bar": "missed, with an error in a change of substrate of 0.63 eV, against a bar of 0.40 and 1.31 for predicting no change", "least_change_taken_as_resolved": "0.65 eV"}, "hole barrier": {"bar": "missed, with an error in a change of substrate of 0.80 eV, against a bar of 0.40 and 1.71 for predicting no change", "least_change_taken_as_resolved": "0.8 eV"}}, "failed": {"a barrier's change between two metals on one substrate": "an error of 0.44 eV, against a bar of 0.40 and 0.38 for predicting no change", "work of separation": "an error in a change of 1.04 J/m², against a bar of 0.45 and 0.54 for predicting no change"}}, "known_limit": "Against measurements of liquid metals on crystals with a gap, this method's works of separation did worse than predicting no change. They are those of ideal, clean faces, and can be many times the measured ones, above all on diamond, SiC and nitrides.", "warnings": ["Nothing tests how far the two crystals would react in time, or whether this interface could be grown. Other faces, endings or oxygen contents can give very different values."], "caution": "Some of these results are doubtful; see the notes after them.", "substrate": {"formula": "AgIn5Se8", "space_group": "P-42m", "lattice_lengths_A": [5.809, 5.809, 11.733], "face": "(001)", "cells_in_the_ending": 2, "outer_planes_before_relaxing": "Ag, Se₄ at 1.4 Å, In₄ at 2.9 Å", "on_the_relaxed_bare_face": "each element's outermost atom lies at a depth of 0.0 Å for Ag, 0.1 Å for Se and 1.7 Å for In", "hse06_gap_eV": 1.18, "r2scan_rvv10_gap_without_spin_orbit_coupling_eV": 0.64, "spin_orbit_coupling_included": true, "bare_ionisation_energy_eV": 6.03, "bare_electron_affinity_eV": 4.85}, "film": {"formula": "Pt2Si", "space_group": "I4/mmm", "lattice_lengths_A": [3.938, 3.938, 5.954], "face": "(100)", "cells_in_the_ending": 1, "outer_planes_before_relaxing": "Pt₂Si, Pt₂Si at 2.0 Å", "on_the_relaxed_bare_face": "each element's outermost atom lies at a depth of 0.0 Å for Si and 0.1 Å for Pt", "note": "The lattice lengths are the unstrained crystal's, and the bare levels the strained film's.", "bare_work_function_eV": 5.38}, "fit": "3 cells of Pt₂Si(100) on 2 of AgIn₅Se₈(001), with [001] along [010], in 67.5 Å² and 110 atoms; the film is strained by −1.7% and −2.4% in the plane and +2.8% along its normal", "values": {"electron_barrier_eV": -0.0, "hole_barrier_eV": 1.19, "work_of_separation_J_per_m2": 0.8, "shortest_distance_across_A": 2.68, "interface_dipole_eV": 0.53}, "standard_errors": {"electron_barrier_eV": 0.2, "hole_barrier_eV": 0.2, "interface_dipole_eV": 0.2}, "definitions": {"electron_barrier_eV": "The substrate's conduction edge less the Fermi level.", "hole_barrier_eV": "The Fermi level less the substrate's valence edge.", "work_of_separation_J_per_m2": "The energy to part the interface into two relaxed slabs, with the film still strained.", "shortest_distance_across_A": "The shortest distance between an atom of the substrate and one of the film.", "interface_dipole_eV": "How far joining raises the film's levels against the substrate's, from where a common vacuum level puts them.", "standard_errors": "Rough allowances for tied endings, a field in a slab, charge in r²SCAN's bands or a semimetal's gap on the k-mesh. They aren't statistical, and leave out the method's own error."}, "search": ["the learned potential PET-MAD, with D3's dispersion, relaxed 32 placings, and has a work of separation of 0.92 J/m² for this one", "AgIn₅Se₈(001) is made neutral by a partly filled outer plane, and ends, before relaxing and in 2 cells of its face, in Ag, Se₄ at 1.4 Å, In₄ at 2.9 Å", "Pt₂Si ends, before relaxing and in one cell of its face, in Pt₂Si, Pt₂Si at 2.0 Å"], "other_endings": [], "bonding": "shortest distance across 2.68 Å (Pt–Se, the film's atom first); contacts within 1.17 times their covalent radii and 0.7 Å of both atoms' shortest: Pt–Se 5.9 per nm² at 2.68–2.80 Å, Pt–Ag 5.9 per nm² at 2.81–2.89 Å", "structure": {"cell_A": [[0.0, 5.809, 0.0], [-11.618, 0.0, 0.0], [0.0, 0.0, 48.0]], "symbols": "Ag Se Se Se Se In In In In Se Se Se Se In In Se Se Se Se In In In In Se Se Se Se Ag Ag Se Se Se Se In In In In Se Se Se Se In In Se Se Se Se In In In In Se Se Se Se Ag Pt Pt Si Pt Pt Si Pt Pt Si Pt Pt Si Pt Pt Si Pt Pt Si Pt Pt Si Pt Pt Si Pt Pt Si Pt Pt Si Pt Pt Si Pt Pt Si Pt Pt Si Pt Pt Si Pt Pt Si Pt Pt Si Pt Pt Si Pt Pt Si", "substrate_atoms": 56, "positions_from_the_learned_potential_A": [[-0.0, 0.0, 7.12], [-1.73, 1.73, 7.32], [-4.37, 4.37, 7.25], [-7.25, 1.46, 7.26], [-9.89, 4.08, 7.31], [-11.62, 2.91, 8.86], [-3.01, 5.8, 8.81], [-5.81, 2.91, 8.76], [-8.6, 0.02, 8.81], [-1.34, 4.53, 10.49], [-4.52, 1.35, 10.51], [-7.1, 4.46, 10.51], [-10.28, 1.29, 10.49], [-2.9, 2.9, 11.82], [-8.71, 2.9, 11.82], [-1.31, 1.31, 13.13], [-4.5, 4.5, 13.13], [-7.11, 1.31, 13.13], [-10.31, 4.5, 13.13], [-2.9, 0.0, 14.81], [0.0, 2.9, 14.81], [-8.71, 0.0, 14.81], [-5.81, 2.9, 14.81], [-1.6, 4.21, 16.33], [-4.21, 1.6, 16.33], [-7.41, 4.21, 16.33], [-10.02, 1.6, 16.33], [0.0, 0.0, 17.69], [-5.81, 0.0, 17.69], [-1.6, 1.6, 19.05], [-4.21, 4.21, 19.05], [-7.41, 1.6, 19.05], [-10.02, 4.21, 19.05], [0.0, 2.9, 20.57], [-2.9, 0.0, 20.57], [-5.81, 2.9, 20.57], [-8.71, 0.0, 20.57], [-1.31, 4.5, 22.25], [-4.5, 1.31, 22.25], [-7.11, 4.5, 22.25], [-10.31, 1.31, 22.25], [-2.9, 2.9, 23.56], [-8.71, 2.9, 23.56], [-1.28, 1.36, 24.92], [-4.45, 4.49, 24.97], [-7.15, 1.32, 24.96], [-10.33, 4.46, 24.92], [-2.76, 5.74, 26.58], [-11.61, 2.91, 26.64], [-8.85, 0.08, 26.58], [-5.81, 2.91, 26.61], [-1.34, 4.37, 28.27], [-4.12, 1.55, 28.05], [-7.56, 4.2, 28.05], [-10.33, 1.39, 28.26], [-5.84, 5.77, 29.37], [-1.97, 4.36, 40.8], [-1.97, 1.38, 40.8], [-3.9, 5.78, 40.88], [-3.9, 1.42, 38.79], [-3.9, 4.34, 38.79], [-1.97, 2.88, 38.91], [-1.97, 4.31, 36.8], [-1.97, 1.44, 36.8], [-3.9, 5.78, 36.81], [-3.88, 1.4, 34.79], [-3.9, 4.35, 34.79], [-1.96, 2.88, 34.78], [-1.95, 4.32, 32.8], [-1.97, 1.43, 32.77], [-3.89, 5.76, 32.68], [-3.88, 1.4, 30.7], [-3.9, 4.24, 30.81], [-1.94, 2.87, 30.78], [-5.84, 4.36, 40.8], [-5.84, 1.38, 40.8], [-7.78, 5.78, 40.88], [-7.78, 1.42, 38.79], [-7.78, 4.34, 38.79], [-5.84, 2.88, 38.91], [-5.84, 4.31, 36.8], [-5.84, 1.44, 36.8], [-7.78, 5.78, 36.81], [-7.78, 1.4, 34.79], [-7.8, 4.35, 34.79], [-5.84, 2.88, 34.8], [-5.88, 4.33, 32.83], [-5.81, 1.42, 32.83], [-7.79, 5.8, 32.68], [-7.78, 1.51, 30.8], [-7.81, 4.35, 30.7], [-5.84, 2.88, 30.85], [-9.72, 4.36, 40.8], [-9.72, 1.38, 40.8], [-0.03, 5.78, 40.88], [-0.03, 1.42, 38.79], [-0.03, 4.34, 38.79], [-9.71, 2.88, 38.91], [-9.71, 4.31, 36.8], [-9.71, 1.44, 36.8], [-0.03, 5.78, 36.81], [-0.04, 1.4, 34.78], [-0.02, 4.35, 34.78], [-9.72, 2.87, 34.78], [-9.72, 4.32, 32.76], [-9.73, 1.43, 32.79], [-0.03, 5.78, 32.66], [-0.04, 1.43, 30.69], [-0.02, 4.33, 30.68], [-9.74, 2.88, 30.78]], "relaxed_positions_A": [[-0.0, 0.0, 7.12], [-1.73, 1.73, 7.32], [-4.37, 4.37, 7.25], [-7.25, 1.46, 7.26], [-9.89, 4.08, 7.31], [-11.62, 2.91, 8.86], [-3.01, 5.8, 8.81], [-5.81, 2.91, 8.76], [-8.6, 0.02, 8.81], [-1.34, 4.53, 10.49], [-4.52, 1.35, 10.51], [-7.1, 4.46, 10.51], [-10.28, 1.29, 10.49], [-2.9, 2.9, 11.82], [-8.71, 2.9, 11.82], [-1.31, 1.31, 13.13], [-4.5, 4.5, 13.13], [-7.11, 1.31, 13.13], [-10.31, 4.5, 13.13], [-2.9, 0.0, 14.81], [0.0, 2.9, 14.81], [-8.71, 0.0, 14.81], [-5.81, 2.9, 14.81], [-1.6, 4.21, 16.33], [-4.21, 1.6, 16.33], [-7.41, 4.21, 16.33], [-10.02, 1.6, 16.33], [0.0, 0.0, 17.69], [-5.81, 0.0, 17.69], [-1.6, 1.6, 19.05], [-4.21, 4.21, 19.05], [-7.41, 1.6, 19.05], [-10.02, 4.21, 19.05], [0.0, 2.9, 20.57], [-2.9, 0.0, 20.57], [-5.81, 2.9, 20.57], [-8.71, 0.0, 20.57], [-1.31, 4.5, 22.25], [-4.5, 1.31, 22.25], [-7.11, 4.5, 22.25], [-10.31, 1.31, 22.25], [-2.9, 2.9, 23.56], [-8.71, 2.9, 23.56], [-1.27, 1.37, 24.88], [-4.48, 4.47, 24.95], [-7.13, 1.34, 24.94], [-10.35, 4.45, 24.88], [-2.73, 5.69, 26.54], [-11.61, 2.91, 26.65], [-8.88, 0.12, 26.53], [-5.81, 2.91, 26.65], [-1.35, 4.36, 28.28], [-4.08, 1.52, 28.03], [-7.59, 4.24, 28.03], [-10.31, 1.41, 28.27], [-5.84, 5.78, 29.28], [-1.97, 4.37, 40.82], [-1.97, 1.38, 40.81], [-3.91, 5.78, 40.9], [-3.91, 1.42, 38.8], [-3.91, 4.34, 38.81], [-1.97, 2.88, 38.93], [-1.97, 4.31, 36.81], [-1.97, 1.45, 36.81], [-3.9, 5.78, 36.83], [-3.88, 1.42, 34.8], [-3.9, 4.35, 34.79], [-1.96, 2.89, 34.79], [-1.95, 4.33, 32.78], [-1.98, 1.43, 32.77], [-3.9, 5.77, 32.71], [-3.9, 1.41, 30.71], [-3.92, 4.26, 30.81], [-1.96, 2.88, 30.76], [-5.84, 4.37, 40.82], [-5.84, 1.38, 40.81], [-7.78, 5.78, 40.9], [-7.78, 1.42, 38.8], [-7.78, 4.34, 38.81], [-5.84, 2.88, 38.93], [-5.84, 4.31, 36.81], [-5.84, 1.45, 36.81], [-7.78, 5.78, 36.83], [-7.78, 1.4, 34.79], [-7.8, 4.34, 34.8], [-5.84, 2.88, 34.81], [-5.87, 4.34, 32.83], [-5.81, 1.42, 32.83], [-7.78, 5.8, 32.7], [-7.76, 1.5, 30.81], [-7.79, 4.34, 30.7], [-5.84, 2.88, 30.84], [-9.72, 4.37, 40.82], [-9.72, 1.38, 40.81], [-0.03, 5.78, 40.9], [-0.03, 1.42, 38.8], [-0.03, 4.34, 38.81], [-9.71, 2.88, 38.93], [-9.71, 4.31, 36.81], [-9.71, 1.45, 36.81], [-0.03, 5.78, 36.83], [-0.05, 1.4, 34.78], [-0.02, 4.35, 34.78], [-9.72, 2.87, 34.78], [-9.7, 4.33, 32.76], [-9.73, 1.42, 32.78], [-0.03, 5.78, 32.68], [-0.06, 1.45, 30.71], [-0.0, 4.31, 30.71], [-9.72, 2.88, 30.75]], "largest_force_eV_per_A": 0.017}, "notes_on_the_results": {"warnings": ["AgIn₅Se₈'s bare levels, and so the dipole, are those of its partly filled plane, and may be far from a real surface's. So may the line-up, where the crystals hardly bond.", "The Fermi level has reached r²SCAN's own conduction band, whose carriers hold it back, so the barriers are less sure. The edges are read just behind the relaxed atoms.", "A negative barrier's size isn't reliable, since the edges were corrected after the charge had settled, and the k-mesh misses the band's extremum. It means that there is little or no barrier, and that the other is about the gap."]}, "run_times": ["structure search with the learned potential PET-MAD and D3 (110 atoms): 239 s on 16 vCPUs (AMD EPYC).", "r²SCAN+rVV10 potentials and edges of a bulk crystal in our DFT code (14 atoms): 7 s on 16 vCPUs (AMD EPYC).", "HSE06 band edges of a bulk crystal in our DFT code (14 atoms): 17 s on 16 vCPUs (AMD EPYC).", "r²SCAN+rVV10 relaxation of a slab in our DFT code, 3 runs (54 to 110 atoms): 39 to 612 s each on 16 vCPUs (AMD EPYC, Intel Xeon).", "r²SCAN+rVV10 single point of a slab in our DFT code, 3 runs (54 to 110 atoms): 59 to 382 s each on 16 vCPUs (Intel Xeon)."]}